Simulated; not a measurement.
{"film": "amorphous In–Ga–Zn oxide (In:Ga:Zn = 2:1:1)", "defect": "one Cl in place of an O", "series": "Cl atoms in place of O in amorphous In–Ga–Zn oxide (In:Ga:Zn = 2:1:1), from site to site", "method": "Plane-wave PAW DFT in our DFT code, at the one k-point (¼, ¼, ¼) and at the film's own fixed lattice. r²SCAN found the structures, with the middle of a smooth cutoff at 330 eV in the searches and then at 540 eV. HSE06, DD-PBE0 and HISS are single points at those structures, at 510 eV. DD-PBE0 has 1/ε∞ = 0.267 of exact exchange, by the film's calculated ε∞, and HISS is a double range-separated hybrid. An even number of electrons was relaxed without spin, and then tested for a lower magnetic state in r²SCAN, but not in the hybrids. \"HSE06, relaxed\" is no single point, but has each structure converged again in HSE06. At each charge DFT relaxed starting structures about the site. Where a first round of those gave a form of the wanted sort, with an even number of electrons, a learned potential proposed more. The lowest form of that sort was taken, which needn't be the lowest in the cell. Where hops were searched, it then settled, step by step, into any lower minimum that it reaches with its charge kept, either over less than 0.2 eV or, if that minimum is no hop away, by a way no higher than its lowest hop. The film wasn't annealed about it. At +1 it's the ion Cl⁻ at the chosen O's site, or within 2.5 Å of it. At −1, r²SCAN searched for a form that traps two further electrons on metals, of which one lies within 4.2 Å of that site or of the ion. Where there is none, or the level (+1/−1) lies over the conduction edge, it's a shallow donor as far as this search shows, and any such trap is at most metastable. Its starts had the ion at or beside its site, so that form and level are for an ion that has had no time to diffuse away. Parting into a neutral vacancy and a distant ion is often lower, and is estimated apart, where both were calculated. That adds the vacancy's formation energy to that of the added ion that is its cell's lowest in r²SCAN, with no interaction or barrier. Charge 0 wasn't searched, since all three traps of one electron that we tested gave it to the band in a larger cell. A hop moves the defect by over 1.5 Å, or changes which anions are bonded to each other. It keeps its charge all the way, and in r²SCAN has a barrier back of at least 0.15 eV. Ways on which the charge leaves for a band weren't aimed at, and don't count. A move of under 2.5 Å counts only if the ion both loses a metal and gains one. Changing places with an O was hardly searched. A hop may only cross the void that it's in, and leaving that can take several times as much, so the lowest doesn't show how mobile it is. Its hops were aimed at places between the film's atoms. Most leave its own site vacant, though an O may move in. Those by way of a second vacancy, which may be far lower, weren't searched. A hop's barrier is r²SCAN's highest saddle over the start, with no zero-point energy or correction for images. Where it has several, those within 0.1 eV of that one were tested too, and some lower ones, as where its prefactor is large. Its rate adds the waiting time over any of them that lengthens the wait by a quarter or more in some method. An untested one may still be the slowest. A rate is along that one way, and counts no time in any minimum but the start. A hop's end may fall further. A single hop may be undone, so these aren't the activation energies of diffusion. Climbing-image nudged elastic bands (NEBs) ran towards the likeliest neighbouring minima. A saddle was sought at each hump, and any that converged was relaxed down both sides, until saddles, or NEBs with no hump, joined the two ends, or a few rounds had run. The lowest hops found are given, with each sort of end in turn. Rates are from harmonic transition-state theory with quantum modes and no thermal expansion, times Skodje and Truhlar's tunnelling factor for a parabolic barrier. A prefactor is one saddle's rate divided by exp(−barrier/kT), so it includes the zero-point energy, which the barrier leaves out. Every method's rate has r²SCAN's prefactor, in which any other mode within 15 cm⁻¹ of zero counts as 15. The modes are the whole cell's, at the lower cutoff. Structures and charges are r²SCAN's. A way that was still unjoined after a few rounds of NEBs was dropped, unless those put it under every joined hop, in which case more were run. In, Ga and Zn count as bonded to O, F or N within 2.65, 2.35 and 2.5 Å, and to Cl within 0.35 more. Two anions are bonded within 2.1 Å, or 2.3 with Cl. A metal's count of O leaves out an added O₂. Its bond to O is broken or made if it passes that length by 0.15 Å on both sides.", "film's_making": "The film is modelled by 8 cubic, periodic and stoichiometric cells of 171 atoms, with no surface and no hydrogen of their own. A learned potential cooled each from a melt, at 10 K/ps from 1,900 to 700 K, at no pressure. r²SCAN relaxed the cells to zero pressure, though a cube keeps a shear stress of about 1 GPa, and aged them: it put a vacancy (neutral, and +2) or a proton at each O, or a hydride beside each metal atom, relaxed, undid that and relaxed again, and kept any form that was over 0.04 eV lower with no O–O or metal–metal bond. A wider search can still find lower ones. A sputtered or ALD film isn't made so, and its structure may differ.", "known_errors": "At 14 sites of seven such defects in two compositions, r²SCAN's search was repeated with about twice the starts and paths. Two, of F and Cl in an O's place, found lower starts and hadn't ended. Of the others' 14 lowest barriers, eight stayed within 0.05 eV, and six fell, by 3 to 23%, so a lower hop is often missed. Converged again in cells four times as large, in r²SCAN at the lower cutoff, 13 barriers moved by 0.06 eV (root mean square; 4% of their mean), and one of them by about 20%. Another, which moves 26 atoms, didn't converge there. At the same structures, 94 r²SCAN barriers, none of them O₂'s, differed in VASP by 0.05 eV (root mean square; 4% of their mean), and the oxide ion's by 9%. Against the RPA at the same structures, 131 barriers of F, Cl, N₂ and the oxide ion differed by 8% in r²SCAN, 4% in HSE06, 5% in DD-PBE0 and 14% in HISS (root mean squares, over their mean of 1.3 eV). These defects' prefactors weren't tested, and nor was the harmonic approximation.", "lab_check": "We know of no measured barrier or rate that is surely this defect's, so these values are unchecked.", "cell": {"atoms": "In36 Ga18 Zn18 O99", "side_Å": 13.0, "film's_density_g/cm³": 6.1}, "site": "cell 3, site 146 (InGaZn), an O that was chosen at random, apart from its cell's others", "charges": [{"charge": "+1", "start": {"it_is": "a chloride ion", "its_anions": [{"atom": "Cl", "its_metals_(and_how_many_O_each_has)": "Zn at 2.36 Å (3 O), In at 2.52 Å (5 O)", "Bader_charge_e": -0.66}]}, "search": "18 relaxations at neighbouring places, 10 NEBs and 5 saddles, some of which may be the same", "hops": [{"hop": "Cl moves to another place", "its_move_Å": 3.88, "its_metals": {"kept": "none", "lost": "InZn", "gained": "InZn2"}, "from_its_site_at_the_start_and_the_end_Å": [0.4, 3.6], "an_O_ends_within_1_Å_of_where_it_was": false, "saddles_on_the_way": 2, "film's_change": {"furthest_move": "Cl by 3.88 Å", "move_over_0.5_Å": "1 Cl, 4 O, 1 Zn and 1 Ga", "bonds_broken": "1 In–O and 1 Zn–O", "bonds_made": "1 In–O and 1 Zn–O"}, "saddle": {"its_unstable_mode_moves_most": "Cl", "its_anions": [{"atom": "Cl", "its_metals_(and_how_many_O_each_has)": "Zn at 2.30 Å (4 O), Zn at 2.43 Å (4 O), In at 2.70 Å (5 O)", "Bader_charge_e": -0.64}], "atoms_within_3.5_Å_of_the_moving_Cl_xyz": "Cl 0.00 0.00 0.00; Zn -0.85 -1.95 -0.88; Zn 2.11 -0.80 -0.91; In 1.22 0.41 2.37; O -1.68 -0.55 -2.08; O 0.53 2.42 1.19; O 2.67 0.22 0.82; Zn 2.15 1.88 0.09; O -2.41 1.71 -0.07; Ga -1.11 2.84 0.46; O -0.98 -2.92 0.77; O 0.98 -2.44 -1.83; O -0.13 -0.92 3.08", "imaginary_wavenumber_cm⁻¹": 50}, "end": {"it_is": "a chloride ion", "its_anions": [{"atom": "Cl", "its_metals_(and_how_many_O_each_has)": "Zn at 2.31 Å (3 O), Zn at 2.41 Å (4 O), In at 2.57 Å (5 O)", "Bader_charge_e": -0.64}]}, "end_over_the_start_eV": {"r²SCAN": 1.66, "HSE06": 1.63, "DD-PBE0": 1.62, "HISS": 1.58, "HSE06, relaxed": 1.63}, "barrier_eV": {"r²SCAN": 2.52, "HSE06": 2.54, "DD-PBE0": 2.55, "HISS": 2.68, "HSE06, relaxed": 2.53}, "barrier's_range_across_methods": {"eV": 0.16, "percent_of_their_mean": 6}, "zero-point_change_eV": 0.01, "rates": {"100 °C": {"prefactor_THz": 4.1, "log10_of_the_rate_per_second": {"r²SCAN": -21.4, "HSE06": -21.7, "DD-PBE0": -21.8, "HISS": -23.6, "HSE06, relaxed": -21.6}, "range_in_decades": 2.2}, "250 °C": {"prefactor_THz": 4.5, "log10_of_the_rate_per_second": {"r²SCAN": -11.6, "HSE06": -11.8, "DD-PBE0": -11.9, "HISS": -13.2, "HSE06, relaxed": -11.7}, "range_in_decades": 1.6}, "400 °C": {"prefactor_THz": 4.7, "log10_of_the_rate_per_second": {"r²SCAN": -6.2, "HSE06": -6.3, "DD-PBE0": -6.4, "HISS": -7.4, "HSE06, relaxed": -6.3}, "range_in_decades": 1.2}}}], "barriers_of_the_other_hops_that_were_found,_in_r²SCAN_at_the_lower_cutoff_eV": [3.47]}], "note_on_the_runs": "A run of rough relaxations has up to four, with the time of all and the steps of the longest.", "run_times": ["rough r²SCAN relaxations of a search, in our DFT code, 5 runs (171 atoms): 582 to 964 s each on 4 vCPUs (AMD EPYC, AMD EPYC 9755, Intel Xeon).", "rough r²SCAN bands, with their saddles and descents, in our DFT code, 10 runs (171 atoms): 294 to 3,710 s each on 4 vCPUs (AMD EPYC, AMD EPYC 9755, Intel Xeon).", "r²SCAN saddle search and single point, in our DFT code (171 atoms): 330 s on 8 vCPUs (AMD EPYC).", "single points in HSE06, DD-PBE0, HISS, with the search for lower states, in our DFT code, 2 runs (171 atoms): 40 to 51 s each on one H100.", "HSE06 saddle search and single point, in our DFT code (171 atoms): 36 s on one H100.", "r²SCAN relaxation and single point, in our DFT code (171 atoms): 244 s on 8 vCPUs (AMD EPYC 9755).", "HSE06 relaxation and single point, in our DFT code (171 atoms): 23 s on one H100.", "the whole cell's rough r²SCAN force constants, by finite differences, in our DFT code, 2 runs (171 atoms): 184 to 189 s each on one H100."]}